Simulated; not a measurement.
{"formula": "Ba4PtCu3", "space_group": "Pmm2", "property": "orbital make-up of the electronic states", "method": {"name": "r²SCAN, with Löwdin's projections of the states", "program": "our DFT code", "known_error": "In our tests on 61 crystals, our DFT code and VASP agreed within 0.05 eV on a centre and 1 point on a share nine times in ten, but another choice of orbitals often changes a share by 10 to 60% of itself, and typically moves a centre by 0.1 eV, or by 0.3 for an early metal's d and 0.7 for a metal's p."}, "notes": ["Our DFT code projects the states on free atoms' orbitals, made orthogonal by Löwdin's method, and our own script averages over energy, so counts and shares are approximate.", "A shell's centre is the mean energy of the middle 80% of its filled states, over all its element's atoms, and its marks are the means around their 10% and 90% points. Its count includes its share of the bonds, so a formally empty shell has one too.", "Energies are from the Fermi level, and states are counted down to −12 eV, or −17 for Ba 5p. A shell may have gaps between its marks, so its centre is a mean and needn't be a level. Weight in a distant band can pull a mark far out, and the centre too.", "Densities of states are of both spins, and are converged to about 5%, except beside narrow peaks and in dips. Those at the Fermi level are averaged over about 0.1 eV, so beside a steep edge they take in its tail.", "The rest of the states lies in shells that aren't named, such as most elements' outer s, or in no orbital, as between the atoms. Most metals' empty p shells aren't projected on, so their neighbours' counts and shares take in part of that weight.", "The empty d shell of Ba is projected on for the shares, and not for the counts.", "The d shell of Ba is wide enough to take in part of the neighbours' states, so its weight at the Fermi level can be too high.", "These states are calculated without spin–orbit coupling, which would split Ba 5p and Pt 5d."], "values": {"filled_shells": {"Ba 5p": {"electrons_per_atom": 6.0, "centre_eV": -14.23, "lower_mark_eV": -14.5, "upper_mark_eV": -13.9}, "Pt 5d": {"electrons_per_atom": 9.5, "centre_eV": -2.84, "lower_mark_eV": -3.6, "upper_mark_eV": -1.8}, "Cu 3d": {"electrons_per_atom": 9.9, "centre_eV": -2.84, "lower_mark_eV": -3.4, "upper_mark_eV": -2.2}}, "states_at_the_fermi_level_per_eV_per_atom": 0.74, "mean_states_per_eV_per_atom_in_ranges_from_the_fermi_level": {"−1.5 to 0 eV": 0.47, "−0.3 to 0 eV": 0.67, "0 to 0.3 eV": 0.7, "0 to 1.5 eV": 1.1}, "shares_at_the_fermi_level_percent": {"Ba 5d": 61, "Cu 3d": 3, "Pt 5d": 3, "the rest": 32}, "states_at_the_fermi_level_per_eV_per_atom_of_its_element": {"Ba 5d": 0.91, "Pt 5d": 0.17, "Cu 3d": 0.067}}, "structure": {"cell": {"a": 4.553, "b": 4.526, "c": 12.408}, "sites": [["Ba", "1a", 0, 0, 0], ["Ba", "1b", 0, 0.5, 0.2818], ["Ba", "1c", 0.5, 0, 0.5249], ["Ba", "1d", 0.5, 0.5, 0.7891], ["Pt", "1a", 0, 0, 0.7141], ["Cu", "1b", 0, 0.5, 0.6054], ["Cu", "1c", 0.5, 0, 0.1868], ["Cu", "1d", 0.5, 0.5, 0.0957]], "relaxed_in": "r²SCAN", "starting_structure": "a guess, made by putting other elements into a known structure and scaling its cell"}, "ground_state": {"method": "r²SCAN", "program": "our DFT code", "energy_above_hull_meV_per_atom": 82, "magnetic_order": "none"}, "notes_on_the_results": {"notes": ["Within 1.5 eV of the Fermi level the density of states, per eV and atom and averaged over about 0.1 eV, is highest (1.73) at +1.05 eV. Within 1.5 eV of the Fermi level it is lowest (0.072) at −0.90 eV."]}, "run_times": {"this_property": ["Our DFT code, r²SCAN single point with density of states, 2 runs (8 atoms, 192 k-points, 1,350-point k-mesh for the density of states): 55 to 78 s each on 16 vCPUs (AMD EPYC).", "Of these, the runs added for the analysis of the shells (methods run: r²SCAN) used 15 vCPU-minutes.", "Of these, the runs added for the analysis of the Fermi level (methods run: r²SCAN) used 21 vCPU-minutes.", "A calculation may also rest on runs that weren't added for it."]}}